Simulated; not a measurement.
{"formula": "Sr4Si2O7F2", "space_group": "P2_1/c", "property": "orbital make-up of the electronic states", "method": {"name": "r²SCAN, with Löwdin's projections of the states", "program": "our DFT code", "known_error": "In our tests on 61 crystals, our DFT code and VASP agreed within 0.05 eV on a centre and 1 point on a share nine times in ten, but another choice of orbitals often changes a share by 10 to 60% of itself, and typically moves a centre by 0.1 eV, or by 0.3 for an early metal's d and 0.7 for a metal's p."}, "notes": ["Our DFT code projects the states on free atoms' orbitals, made orthogonal by Löwdin's method, and our own script averages over energy, so counts and shares are approximate.", "A shell's centre is the mean energy of the middle 80% of its filled states, over all its element's atoms, and its marks are the means around their 10% and 90% points. Its count includes its share of the bonds, so a formally empty shell has one too.", "What a shell has below the lowest energy that is counted, as in the 2s bands of N, O and F, is left out, so its count can be short.", "Energies are from the valence-band top, and states are counted down to −12 eV. A shell may have gaps between its marks, so its centre is a mean and needn't be a level. Weight in a distant band can pull a mark far out, and the centre too.", "The shares of the highest filled and the lowest empty state are means over any states that are degenerate with them. Those within 0.3 eV can differ, since a flatter band nearby can outweigh that state.", "The empty d shell of Sr is projected on for the shares, and not for the counts.", "The d shell of Sr is wide enough to take in part of the neighbours' states, so its weight in the filled states can be too high.", "The remaining notes are on the crystal's structure and ground state.", "The gap in r²SCAN is typically 20 to 30% too narrow, by our tests."], "caution": "Some of these results are doubtful; see the notes after them.", "values": {"filled_shells": {"Si 3p": {"electrons_per_atom": 0.9, "centre_eV": -3.18, "lower_mark_eV": -5.5, "upper_mark_eV": -1.5}, "O 2p": {"electrons_per_atom": 5.2, "centre_eV": -1.72, "lower_mark_eV": -4.3, "upper_mark_eV": -0.2}, "F 2p": {"electrons_per_atom": 5.8, "centre_eV": -3.28, "lower_mark_eV": -3.7, "upper_mark_eV": -2.8}}, "shares_within_0.3_eV_of_the_valence_band_top_percent": {"O 2p": 94, "Sr 4d": 4, "F 2p": 1, "the rest": 2}, "shares_within_0.3_eV_of_the_conduction_band_bottom_percent": {"Sr 4d": 8, "O 2p": 3, "Si 3p": 1, "the rest": 87}, "shares_of_the_highest_filled_state_percent": {"O 2p": 96, "Sr 4d": 2, "the rest": 2}, "shares_of_the_lowest_empty_state_percent": {"Sr 4d": 7, "O 2p": 2, "Si 3p": 1, "the rest": 90}}, "structure": {"cell": {"a": 7.951, "b": 11.092, "c": 11.314, "beta": 110.26}, "sites": [["Sr", "4e", 0.0297, 0.0885, 0.3051], ["Sr", "4e", 0.1692, 0.6363, 0.5795], ["Sr", "4e", 0.3371, 0.1361, 0.9192], ["Sr", "4e", 0.4669, 0.5767, 0.181], ["Si", "4e", 0.1474, 0.199, 0.6288], ["Si", "4e", 0.2654, 0.7, 0.8668], ["O", "4e", 0.06, 0.7268, 0.8708], ["O", "4e", 0.132, 0.2329, 0.4859], ["O", "4e", 0.1999, 0.06, 0.6691], ["O", "4e", 0.2684, 0.2115, 0.2389], ["O", "4e", 0.2793, 0.5609, 0.8276], ["O", "4e", 0.2721, 0.7111, 0.2543], ["O", "4e", 0.3954, 0.7343, 0.0076], ["F", "4e", 0.0746, 0.0061, 0.9013], ["F", "4e", 0.4265, 0.503, 0.6034]], "relaxed_in": "r²SCAN", "starting_structure": "a guess, made by putting other elements into another crystal's structure, and relaxing or resizing it with learned potentials"}, "ground_state": {"method": "r²SCAN", "program": "our DFT code", "energy_above_hull_meV_per_atom": 0, "magnetic_order": "none"}, "notes_on_the_results": {"notes": ["The rest of the states lies in shells that aren't named, such as most elements' outer s, or in no orbital, as between the atoms. At the conduction-band bottom it is so large that the named shells are a poor description. Most metals' empty p shells aren't projected on, so their neighbours' counts and shares take in part of that weight."]}, "run_times": {"this_property": ["Our DFT code, r²SCAN single point with density of states, 2 runs (60 atoms, 36 k-points, 240-point k-mesh for the density of states): 5.2 min each on 16 vCPUs (AMD EPYC).", "Of these, the runs added for the analysis of the shells (methods run: r²SCAN) used 84 vCPU-minutes.", "Of these, the runs added for the analysis of the band edges (methods run: r²SCAN) used 83 vCPU-minutes.", "A calculation may also rest on runs that weren't added for it."]}}